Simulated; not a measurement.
{"formula": "K2RuF5", "space_group": "C2/m", "property": "effective masses", "method": {"name": "r²SCAN without spin–orbit coupling or phonons, as the bare bands' conductivity masses, averaged over each edge's carriers at 300 K", "program": "The DFT code and BoltzTraP2 26.3.1"}, "notes": ["A carrier's mass is the harmonic mean over directions.", "The distance to the next band is the least at one k-point, among the states within 0.1 eV of the edge.", "The moments are held in their order, which a real crystal may have lost at 300 K. Another order, even of nearly the same energy, can halve or double a heavy mass.", "Values are capped at 50 mₑ. A heavier mass is only rough, and the interpolation's noise can make it far too light.", "Coordinates of k are in the reciprocal axes of the conventional cell.", "The remaining notes are on the crystal's structure and ground state.", "r²SCAN can choose the wrong magnetic order, or give one to a crystal that really has none."], "caution": "Some of these results are doubtful; see the notes after them.", "structure": {"cell": {"a": 13.068, "b": 5.816, "c": 7.343, "beta": 117.96}, "sites": [["K", "4i", 0.0317, 0, 0.7532], ["K", "4i", 0.3285, 0, 0.7193], ["Ru", "4i", 0.3125, 0, 0.2219], ["F", "4e", 0.25, 0.25, 0], ["F", "4i", 0.158, 0, 0.2116], ["F", "4i", 0.4498, 0, 0.1758], ["F", "8j", 0.133, 0.2547, 0.5674]], "relaxed_in": "r²SCAN", "starting_structure": "a guess, made by putting other elements into another crystal's structure, and relaxing or resizing it with learned potentials"}, "values": {"electron_mass_mₑ": "over 50", "electron_masses_by_direction_mₑ": {"along b": "over 50", "at 2° from a": "over 50", "at 2° from the normal to the ab plane": "over 50"}, "electron_density_of_states_mass_mₑ": 32, "effective_density_of_conduction_states_at_300_K_per_cm3": 4.6e+21, "conduction_bottom_at": "zone-boundary point k = (1, 0, 0)", "distance_to_the_next_conduction_band_of_its_spin_eV": 0.95, "hole_mass_mₑ": 28, "hole_masses_by_direction_mₑ": {"along b": 12, "along a": 47, "normal to the ab plane": "over 50"}, "hole_density_of_states_mass_mₑ": 17, "effective_density_of_valence_states_at_300_K_per_cm3": 1.7e+21, "valence_top_at": "zone-boundary point k = (1, 0, 0)", "distance_to_the_next_valence_band_of_its_spin_eV": 0.0}, "ground_state": {"method": "r²SCAN", "program": "dft", "energy_above_hull_meV_per_atom": 48, "magnetic_order": "antiferromagnetic"}, "notes_on_the_results": {"notes": ["Electrons, whose edge lies at the zone-boundary point k = (1, 0, 0): 150 mₑ along b, 440 at 2° from a and 4200 at 2° from the normal to the ab plane, with a harmonic mean of 320. Their density-of-states mass, with all bands and valleys, is 32.2 mₑ. At the edge's own wavevector, the next band of its spin lies 0.97 eV higher. Among the states within 0.1 eV of the edge, that vertical distance falls to about 0.95 eV.", "Holes, whose edge lies at the zone-boundary point k = (1, 0, 0): 12.2 mₑ along b, 46.6 along a and 180 normal to the ab plane, with a harmonic mean of 27.6. Their density-of-states mass, with all bands and valleys, is 16.7 mₑ. At the edge's own wavevector, the next band of its spin lies 0.05 eV lower. Among the states within 0.1 eV of the edge, that vertical distance falls to zero.", "The gap of these bands, 0.86 eV, is well under HSE06's, 2.73, so their edges may be other states than the real ones, or have other shapes.", "The remaining notes are on the crystal's structure and ground state.", "Without a U, the gap in r²SCAN of a compound with moments on an open d shell can be several times too narrow.", "The ground state leaves out spin–orbit coupling, which is strong on Ru, and can change or remove the moments, and with them the order and any gap."], "on_the_method": {"known_error": "We have no test on magnets or on bands as narrow as its electrons' and holes', whose masses depend strongly on the functional, and whose real carriers often hop as small polarons."}}, "run_times": {"this_property": ["r²SCAN single point with band energies, 4 runs (16 atoms, 180 k-points, spin-polarised): from 52 s (bands at 69 k-points) to 2.4 min (bands at 320 k-points) on 16 vCPUs (Intel Xeon), summing to 5.9 min.", "BoltzTraP2, band interpolation and Boltzmann transport (16 atoms, 6 bands, 137 irreducible k-points): 4 s on 4 vCPUs (AMD EPYC).", "Together these used 94 vCPU-minutes."]}}